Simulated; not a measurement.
{"formula": "In4GeSb2Po", "space_group": "I-42m", "property": "orbital make-up of the electronic states", "method": {"name": "r²SCAN+rVV10, with Löwdin's projections of the states", "program": "our DFT code", "known_error": "In our tests on 61 crystals, our DFT code and VASP agreed within 0.05 eV on a centre and 1 point on a share nine times in ten, but another choice of orbitals often changes a share by 10 to 60% of itself, and typically moves a centre by 0.1 eV, or by 0.3 for an early metal's d and 0.7 for a metal's p."}, "notes": ["Our DFT code projects the states on free atoms' orbitals, made orthogonal by Löwdin's method, and our own script averages over energy, so counts and shares are approximate.", "A shell's centre is the mean energy of the middle 80% of its filled states, over all its element's atoms, and its marks are the means around their 10% and 90% points. Its count includes its share of the bonds, so a formally empty shell has one too.", "Energies are from the Fermi level, and states are counted down to −17 eV. A shell may have gaps between its marks, so its centre is a mean and needn't be a level. Weight in a distant band can pull a mark far out, and the centre too.", "Densities of states are of both spins, and are converged to about 5%, except beside narrow peaks and in dips. Those at the Fermi level are averaged over about 0.1 eV, so beside a steep edge they take in its tail.", "The rest of the states lies in shells that aren't named, such as most elements' outer s, or in no orbital, as between the atoms.", "These states are calculated without spin–orbit coupling, which would split In 5p, Po 6p and Sb 5p.", "The remaining notes are on the crystal's structure and ground state.", "Nearly all the compounds of Po from which the hull is built are copies of like elements' compounds, so a missing competing phase is likelier than usual."], "caution": "The crystal's structure or ground state is in some doubt; see the notes after the results.", "values": {"filled_shells": {"In 5s": {"electrons_per_atom": 1.1, "centre_eV": -5.75, "lower_mark_eV": -9.7, "upper_mark_eV": -2.9}, "In 5p": {"electrons_per_atom": 1.8, "centre_eV": null, "lower_mark_eV": null, "upper_mark_eV": -1.0}, "Ge 4s": {"electrons_per_atom": 1.3, "centre_eV": -8.44, "lower_mark_eV": -10.0, "upper_mark_eV": -4.3}, "Ge 4p": {"electrons_per_atom": 3.0, "centre_eV": -2.42, "lower_mark_eV": -5.7, "upper_mark_eV": -0.7}, "Sb 5s": {"electrons_per_atom": 1.5, "centre_eV": -9.34, "lower_mark_eV": -10.2, "upper_mark_eV": -5.7}, "Sb 5p": {"electrons_per_atom": 3.5, "centre_eV": -2.51, "lower_mark_eV": -5.5, "upper_mark_eV": -0.8}, "Po 6p": {"electrons_per_atom": 4.2, "centre_eV": -2.75, "lower_mark_eV": -5.4, "upper_mark_eV": -1.1}}, "states_at_the_fermi_level_per_eV_per_atom": 0.002, "mean_states_per_eV_per_atom_in_ranges_from_the_fermi_level": {"−1.5 to 0 eV": 0.45, "−0.3 to 0 eV": 0.095, "0 to 0.3 eV": 0.0, "0 to 1.5 eV": 0.1}, "shares_at_the_fermi_level_percent": {"Sb 5p": 42, "Ge 4p": 21, "Po 6p": 20, "In 5p": 14, "In 5s": 1, "the rest": 2}, "states_at_the_fermi_level_per_eV_per_atom_of_its_element": {"In 5s": 0.0, "In 5p": 0.001, "Ge 4s": 0.0, "Ge 4p": 0.003, "Sb 5s": 0.0, "Sb 5p": 0.003, "Po 6p": 0.003}}, "structure": {"cell": {"a": 6.491, "c": 12.977}, "sites": [["In", "8i", 0.2242, 0.2242, 0.1242], ["Ge", "2a", 0, 0, 0], ["Sb", "4d", 0, 0.5, 0.25], ["Po", "2b", 0, 0, 0.5]], "relaxed_in": "r²SCAN+rVV10", "starting_structure": "a guess, made by putting other elements into another crystal's structure, with its cell estimated from like compounds, by learned potentials and a fit to DFT's volumes"}, "ground_state": {"method": "r²SCAN+rVV10", "program": "our DFT code", "energy_above_hull_meV_per_atom": 12, "magnetic_order": "none"}, "notes_on_the_results": {"notes": ["Part of In 5p lies far down, among the s bands, which pull its lower mark down to −9.8 eV, and can pull its centre too, which comes out at −3.49 eV, so neither is given as a value.", "Within 1.5 eV of the Fermi level the density of states, per eV and atom and averaged over about 0.1 eV, is highest (0.83) at the lower end of that range. Unaveraged, it is under 0.002, as in a gap or a very light band, from about +0.00 to +0.45 eV.", "The remaining notes are on the crystal's structure and ground state.", "The ground state's bands, in r²SCAN+rVV10, touch or overlap only slightly, and that functional can close a real gap."]}, "run_times": {"this_property": ["Our DFT code, r²SCAN+rVV10 single point with density of states (8 atoms, 6×6×6 k-mesh, 12×12×12 k-mesh for the density of states): 21 s on 16 vCPUs (AMD EPYC)."]}}